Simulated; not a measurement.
{"series": "Pairs of Si on a site of Al with a defect on a site of Al in α-Al2O3, at the charge +2", "what_changes": "the partner", "about": "These values are gathered from the members' own records, and the series may have further members that aren't given here. A pair of members is compared in the methods that have both. The methods disagree on it if two put it in opposite orders, each by more than any stated margin, and it's otherwise too close to tell if one is within that margin. Signs are counted likewise. A percentage is null where the mean size is within the margin. Agreement between methods doesn't show that they're right.", "quantities": [{"quantity": "the relaxation volume with the Fermi level tied to the conduction band's edge, in Å³", "methods_and_checks": ["Plane-wave PAW DFT, from supercells' stresses, with each method on its own lattice. Against measurements, and as a share of their mean size, HSE06 missed the volumes of 12 dopants in Si, Ge, GaAs and diamond by 20% on average, the pressure shifts of 16 levels in Si, Ge, GaAs and InP by 19%, and the traceless dipoles of 6 defects in Si and diamond by 26%, with every clear sign right. Most of those levels' shifts are largely the band's own. No other host was checked, and so no oxide or nitride."], "members": [{"member": "C on a site of Al", "HSE06": 15.2, "DD-r²SCAN": 14.5, "r²SCAN": 14.8}, {"member": "Ge on a site of Al", "note": "In the search this pair lay above its separated parts at every Fermi level, so it isn't bound, and would last only while they can't move.", "HSE06": 16.3, "DD-r²SCAN": 15.6, "r²SCAN": 16.1}, {"member": "Hf on a site of Al", "note": "In the search this pair lay above its separated parts at every Fermi level, so it isn't bound, and would last only while they can't move.", "HSE06": 25.1, "DD-r²SCAN": 24.6, "r²SCAN": 24.7}, {"member": "La on a site of Al", "note": "In the search this pair lay above its separated parts at every Fermi level, so it isn't bound, and would last only while they can't move.", "HSE06": 32.4, "DD-r²SCAN": 32.3, "r²SCAN": 31.6}, {"member": "Si on a site of Al", "note": "In the search this pair lay above its separated parts at every Fermi level, so it isn't bound, and would last only while they can't move.", "HSE06": 12.1, "DD-r²SCAN": 11.7, "r²SCAN": 11.9}, {"member": "Zr on a site of Al", "note": "In the search this pair lay above its separated parts at every Fermi level, so it isn't bound, and would last only while they can't move.", "HSE06": 24.8, "DD-r²SCAN": 24.3, "r²SCAN": 24.6}], "agreement": {"margin": 0.7, "all methods": {"on_each_member's_sign": {"agree": 6, "disagree": 0}, "on_each_pair's_order": {"agree": 14, "disagree": 0, "too_close_to_tell": 1}}, "DD-r²SCAN against HSE06": {"on_each_member's_sign": {"agree": 6, "disagree": 0}, "on_each_pair's_order": {"agree": 14, "disagree": 0, "too_close_to_tell": 1}, "mean_difference": -0.483, "mean_absolute_difference_as_percent_of_the_mean_size": 2.3, "mean_absolute_difference_in_changes_between_members_as_percent_of_their_mean_size": 2.8}, "r²SCAN against HSE06": {"on_each_member's_sign": {"agree": 6, "disagree": 0}, "on_each_pair's_order": {"agree": 14, "disagree": 0, "too_close_to_tell": 1}, "mean_difference": -0.367, "mean_absolute_difference_as_percent_of_the_mean_size": 1.7, "mean_absolute_difference_in_changes_between_members_as_percent_of_their_mean_size": 2.7}}}]}